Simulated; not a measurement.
{"title": "F dissolved in Cu, between its sites and at its vacancies", "series": ["F in elemental metals, at vacancies", "F in elemental metals, between the sites", "Light impurities in Cu, at vacancies", "Light impurities in Cu, between the sites"], "method": "Plane-wave PAW DFT in VASP 6.6.1, in a neutral periodic cell of the ideal crystal, of fixed size, with no spin–orbit coupling. The supercells have no spin, though PBEsol tested the guest's main structures for a moment. The learned potentials PET-MAD-S 1.6 and PET-OMat-S 1.0 proposed structures and shaped the optimiser's steps, and give none of the values. r²SCAN relaxed them with quicker settings: a coarse 2×2×2 k-mesh, a smearing of 0.2 eV, a cutoff of 400 eV, and softer PAW datasets, some with fewer semicore shells. Those also gave the guest's force constants, by central differences with the host held still. Its final energies are single points at 500 eV, with the recommended or harder datasets, on a 6×6×6 mesh in the coarse mesh's density (Harris's energy), extrapolated from a smearing of 0.1 eV to none. For those each structure was given any symmetry that it had within 0.1 Å, and stretched to those datasets' lattice, which was relaxed at 800 eV. r²SCAN+rVV10, PBEsol and RPBE gave single points at those structures on the coarse mesh, stretched to each one's own lattice (for r²SCAN+rVV10 only to first order, by the pressure), and take r²SCAN's correction for the mesh and its force constants. Each relaxed its own gases and elements.", "search": "Each potential relaxed the guest from starts all over the crystal and within 2.8 Å of each vacancy, and shook the lowest forms. r²SCAN screened the unlike low ones by single points, and relaxed the likeliest. A lower form can be missed, and the guest meets no other defect or guest. Twenty random cases were searched again, harder and from another seed but with the same potentials. They gave no lower interstitial, and one trap that was 0.04 eV lower. ", "definitions": "A solution energy is that of putting one guest atom in the crystal, in the lowest form found, and is positive where that costs energy. It's static unless it has the zero-point energies, of the guest and the gas alone. At a vacancy the guest may take the empty site or lie beside it, and the removed atom joins the host. A binding energy is that gained when an interstitial guest meets a vacancy that is already there. A solubility is the guests per host atom in equilibrium with 1 bar of each named gas, for an ideal gas and guests that don't meet. Above about −2 it only says how far the guest's activity must fall for the solution to be dilute, and any compound that the guest forms with the host would cap it. Values at a temperature count the guest's own harmonic vibrations and its equivalent places, but not the host's vibrations, expansion, melting or changes of phase, which can be worth a decade or two. A relaxation volume is the defect's swelling of the crystal at a fixed shape: the rise in the cell's pressure times its volume, over the bulk modulus for an even scaling of the perfect crystal. A free crystal's can differ much where the crystal is anisotropic or its atoms shift under pressure, and a small one even in sign. The strain energy is roughly what the even swelling would release, and hasn't been taken off.", "known_errors": "We found no sound measurement for this sort of guest and host, so these values are unchecked. In tests, a still finer mesh moved solution and binding energies by up to 0.07 eV (6%) in eight cases, harder datasets at 600 eV by up to 0.04 eV (1%) in six, and a self-consistent density moved five solution energies by up to 0.03 eV (1%). Seventeen metals' vacancies were within 3% of a second program's. The fine mesh's own correction can be 0.6 eV (20 to 60%), so the other methods, which borrow it, aren't wholly independent. The cell's size wasn't tested. Relaxation volumes come from the coarse mesh, and were up to 12% off for five interstitials, and probably about 20% for copper's vacancy, though one doubtful test gave 50%.", "doubts": ["Some of these results are doubtful; see the notes after them."], "host": {"name": "Cu", "structure": "face-centred cubic", "space_group": "Fm-3m (225)", "r²SCAN lattice constants, Å": [3.574, 3.574, 3.574], "r²SCAN bulk modulus, under a uniform stretch with no relaxation, GPa": 162, "supercell": "108 sites, about 11 Å or more from their images"}, "forms": {"as an interstitial": {"solution energy, eV": {"from F₂ gas": {"static": {"r²SCAN": 0.18, "r²SCAN+rVV10": 0.25, "PBEsol": 0.64, "RPBE": 0.42}, "with zero-point energies": {"r²SCAN": 0.21, "r²SCAN+rVV10": 0.27, "PBEsol": 0.67, "RPBE": 0.46}}, "from HF, leaving H₂": {"static": {"r²SCAN": 3.01, "r²SCAN+rVV10": 3.07, "PBEsol": 3.44, "RPBE": 3.11}, "with zero-point energies": {"r²SCAN": 2.95, "r²SCAN+rVV10": 3.01, "PBEsol": 3.39, "RPBE": 3.08}}}, "agreement": "r²SCAN, r²SCAN+rVV10, PBEsol and RPBE put the static solution energy from F₂ gas from 0.18 to 0.64 eV, a spread of 256% of r²SCAN's value.", "log₁₀ of the solubility in this form": {"under F₂": {"100 °C": {"r²SCAN": -6.8, "r²SCAN+rVV10": -7.7, "PBEsol": -13.0, "RPBE": -10.1}, "400 °C": {"r²SCAN": -5.5, "r²SCAN+rVV10": -6.0, "PBEsol": -8.9, "RPBE": -7.3}, "800 °C": {"r²SCAN": -4.8, "r²SCAN+rVV10": -5.2, "PBEsol": -7.0, "RPBE": -6.0}}, "under HF and H₂": {"100 °C": {"r²SCAN": -44.2, "r²SCAN+rVV10": -45.1, "PBEsol": -50.1, "RPBE": -45.8}, "400 °C": {"r²SCAN": -26.4, "r²SCAN+rVV10": -26.9, "PBEsol": -29.7, "RPBE": -27.3}, "800 °C": {"r²SCAN": -18.1, "r²SCAN+rVV10": -18.3, "PBEsol": -20.1, "RPBE": -18.6}}}, "r²SCAN's lowest form": {"form": "The guest lies 1.79 Å from the nearest site, which is one of Cu.", "guest's nearest atoms' distances, Å": {"Cu": [2.06, 2.06, 2.06, 2.06, 2.06, 2.06]}, "guest's Bader charge, e": -0.8, "guest's Bader volume, Å³": 8.0, "quanta of the guest's vibrations, meV": [39, 39, 39], "relaxation volume, Å³": 15.6, "strain energy of the fixed cell, eV": 0.1, "atoms around the guest (x y z from it, Å)": "Cu 0.00 -2.06 0.00; Cu -2.06 0.00 0.00; Cu 0.00 0.00 -2.06; Cu 0.00 0.00 2.06; Cu 2.06 0.00 0.00; Cu 0.00 2.06 0.00; Cu -1.81 -1.81 -1.81; Cu -1.81 -1.81 1.81; Cu 1.81 -1.81 -1.81; Cu 1.81 -1.81 1.81; Cu -1.81 1.81 -1.81; Cu -1.81 1.81 1.81; Cu 1.81 1.81 -1.81; Cu 1.81 1.81 1.81"}, "other low forms": [{"static energy over that form, eV": {"r²SCAN": 0.01, "r²SCAN+rVV10": 0.02, "PBEsol": 0.0, "RPBE": -0.02}, "in r²SCAN": {"form": "The guest lies 1.55 Å from the nearest site, which is one of Cu.", "guest's nearest atoms' distances, Å": {"Cu": [1.93, 1.93, 1.93, 1.93]}, "guest's Bader charge, e": -0.74, "guest's Bader volume, Å³": 8.2, "quanta of the guest's vibrations, meV": [48, 48, 48], "relaxation volume, Å³": 16.2, "strain energy of the fixed cell, eV": 0.11, "atoms around the guest (x y z from it, Å)": "Cu -1.12 -1.12 1.12; Cu 1.12 -1.12 -1.12; Cu -1.12 1.12 -1.12; Cu 1.12 1.12 1.12; Cu -0.91 -2.72 -0.91; Cu 0.91 -2.72 0.91; Cu -2.72 -0.91 -0.91; Cu -0.91 -0.91 -2.72; Cu 0.91 -0.91 2.72; Cu 2.72 -0.91 0.91; Cu -2.72 0.91 0.91; Cu -0.91 0.91 2.72; Cu 0.91 0.91 -2.72; Cu 2.72 0.91 -0.91; Cu -0.91 2.72 0.91; Cu 0.91 2.72 -0.91"}}]}, "at a vacancy": {"lone vacancy's formation energy, eV": {"r²SCAN": 1.16, "r²SCAN+rVV10": 1.26, "PBEsol": 1.25, "RPBE": 0.95}, "solution energy, with the making of the vacancy, eV": {"from F₂ gas": {"static": {"r²SCAN": -0.74, "r²SCAN+rVV10": -0.73, "PBEsol": -0.36, "RPBE": -0.49}, "with zero-point energies": {"r²SCAN": -0.75, "r²SCAN+rVV10": -0.75, "PBEsol": -0.38, "RPBE": -0.51}}, "from HF, leaving H₂": {"static": {"r²SCAN": 2.09, "r²SCAN+rVV10": 2.09, "PBEsol": 2.44, "RPBE": 2.2}, "with zero-point energies": {"r²SCAN": 1.99, "r²SCAN+rVV10": 1.99, "PBEsol": 2.34, "RPBE": 2.11}}}, "binding energy, eV": {"static": {"r²SCAN": 2.08, "r²SCAN+rVV10": 2.23, "PBEsol": 2.25, "RPBE": 1.86}, "with zero-point energies": {"r²SCAN": 2.12, "r²SCAN+rVV10": 2.28, "PBEsol": 2.29, "RPBE": 1.92}}, "agreement": "r²SCAN, r²SCAN+rVV10, PBEsol and RPBE put the static binding energy from 1.86 to 2.25 eV, a spread of 19% of r²SCAN's value.", "log₁₀ of the vacancies per host atom that would trap half of the guests": {"100 °C": {"r²SCAN": -30.3, "r²SCAN+rVV10": -32.5, "PBEsol": -32.6, "RPBE": -27.5}, "400 °C": {"r²SCAN": -17.7, "r²SCAN+rVV10": -18.9, "PBEsol": -19.0, "RPBE": -16.1}, "800 °C": {"r²SCAN": -11.9, "r²SCAN+rVV10": -12.7, "PBEsol": -12.7, "RPBE": -10.9}}, "log₁₀ of the solubility in this form, with vacancies in equilibrium": {"under F₂": {"100 °C": {"r²SCAN": 7.9, "r²SCAN+rVV10": 7.8, "PBEsol": 2.8, "RPBE": 4.6}, "400 °C": {"r²SCAN": 3.6, "r²SCAN+rVV10": 3.5, "PBEsol": 0.7, "RPBE": 1.7}, "800 °C": {"r²SCAN": 1.6, "r²SCAN+rVV10": 1.6, "PBEsol": -0.1, "RPBE": 0.5}}, "under HF and H₂": {"100 °C": {"r²SCAN": -29.5, "r²SCAN+rVV10": -29.6, "PBEsol": -34.3, "RPBE": -31.2}, "400 °C": {"r²SCAN": -17.3, "r²SCAN+rVV10": -17.4, "PBEsol": -20.0, "RPBE": -18.2}, "800 °C": {"r²SCAN": -11.6, "r²SCAN+rVV10": -11.6, "PBEsol": -13.2, "RPBE": -12.1}}}, "in r²SCAN": {"form": "The guest is on a site of Cu, 0.39 Å from its centre.", "guest's nearest atoms' distances, Å": {"Cu": [2.24, 2.3, 2.36, 2.42, 2.47, 2.54, 2.65, 2.71, 2.74, 2.79, 2.85, 2.9]}, "guest's Bader charge, e": -0.74, "guest's Bader volume, Å³": 9.9, "quanta of the guest's vibrations (negative if imaginary), meV": [-4, 7, 16], "relaxation volume, Å³": 1.5, "strain energy of the fixed cell, eV": 0.0, "atoms around the guest (x y z from it, Å)": "Cu -1.46 -0.05 -1.71; Cu -1.45 1.78 0.14; Cu -1.44 -1.87 0.14; Cu -1.44 -0.05 1.95; Cu 0.38 1.77 -1.68; Cu 0.38 -1.86 -1.68; Cu 0.38 1.77 1.94; Cu 0.38 -1.85 1.94; Cu 2.18 -0.05 -1.67; Cu 2.17 1.75 0.13; Cu 2.17 -1.84 0.13; Cu 2.17 -0.04 1.93; Cu -3.23 -0.04 0.13; Cu 0.38 -0.04 -3.46"}}}, "notes_on_the_results": {"doubts": ["At the guest at the vacancy the guest is hardly held in one direction, so it was given a force constant of 0.3 eV/Å² there, and its entropy is rough."]}, "run_times": ["a perfect crystal, relaxed in r²SCAN in VASP, 3 runs (1 atoms): 43 to 139 s each on 32 vCPUs (AMD EPYC).", "a perfect crystal, relaxed in PBEsol in VASP, 2 runs (1 atoms): 47 to 59 s each on 32 vCPUs (AMD EPYC).", "a perfect crystal, relaxed in RPBE in VASP, 2 runs (1 atoms): 54 to 70 s each on 32 vCPUs (AMD EPYC, Intel Xeon).", "a perfect crystal, relaxed in r²SCAN+rVV10 in VASP, 2 runs (1 atoms): 77 to 83 s each on 32 vCPUs (Intel Xeon).", "a reference gas, relaxed in r²SCAN in VASP, with its vibrations, 3 runs (2 atoms): 197 to 355 s each on 16 vCPUs (AMD EPYC, Intel Xeon).", "a reference gas, relaxed in PBEsol in VASP, with its vibrations, 3 runs (2 atoms): 142 to 195 s each on 16 vCPUs (AMD EPYC, Intel Xeon).", "a reference gas, relaxed in RPBE in VASP, with its vibrations, 3 runs (2 atoms): 90 to 153 s each on 16 vCPUs (AMD EPYC).", "a reference gas, relaxed in r²SCAN+rVV10 in VASP, with its vibrations, 3 runs (2 atoms): 550 to 829 s each on 16 vCPUs (AMD EPYC).", "single points in r²SCAN and r²SCAN+rVV10 in VASP, with Bader charges by critic2, and r²SCAN's levels on the fine mesh, 6 runs (107 to 109 atoms): 1,511 to 9,317 s each on 32 vCPUs (AMD EPYC, Intel Xeon).", "a PBEsol single point in VASP, on the coarse mesh, 6 runs (107 to 109 atoms): 503 to 1,125 s each on 16 vCPUs (AMD EPYC, Intel Xeon).", "a RPBE single point in VASP, on the coarse mesh, 6 runs (107 to 109 atoms): 669 to 1,074 s each on 16 vCPUs (AMD EPYC).", "a search for forms and paths with the learned potential PET-MAD-S 1.6, which only proposes structures (109 atoms): 653 s on 8 vCPUs (AMD EPYC).", "a search for forms and paths with the learned potential PET-OMat-S 1.0, which only proposes structures (109 atoms): 404 s on 8 vCPUs (Intel Xeon).", "the choice of the next runs, with any further paths from the learned potential PET-MAD-S 1.6, 3 runs: 2 to 4 s each on 4 vCPUs (AMD EPYC).", "a r²SCAN single point in VASP, to screen a proposed structure, 6 runs (108 to 109 atoms): 572 to 969 s each on 16 vCPUs (AMD EPYC, Intel Xeon).", "a r²SCAN relaxation in VASP, with the guest's force constants, 4 runs (108 to 109 atoms): 2,253 to 3,292 s each on 32 vCPUs (AMD EPYC, Intel Xeon).", "a r²SCAN search for a saddle in VASP, with the guest's force constants and a descent to its ends (109 atoms): 3,536 s on 32 vCPUs (AMD EPYC).", "PBEsol single points in VASP, with and without spin, 3 runs (108 to 109 atoms): 1,233 to 2,040 s each on 16 vCPUs (AMD EPYC, Intel Xeon).", "a search for single sites' forms with the learned potential PET-MAD-S 1.6, which only proposes structures (107 atoms): 219 s on 4 vCPUs (AMD EPYC).", "a search for single sites' forms with the learned potential PET-OMat-S 1.0, which only proposes structures (107 atoms): 109 s on 4 vCPUs (AMD EPYC).", "a r²SCAN relaxation in VASP (107 atoms): 879 s on 32 vCPUs (AMD EPYC).", "a search for the guest's forms at a vacancy with the learned potential PET-MAD-S 1.6, which only proposes structures (108 atoms): 275 s on 8 vCPUs (AMD EPYC).", "a search for the guest's forms at a vacancy with the learned potential PET-OMat-S 1.0, which only proposes structures (108 atoms): 176 s on 8 vCPUs (Intel Xeon)."]}